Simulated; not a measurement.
{"film": "amorphous Ga–Zn oxide (Ga:Zn = 5:1)", "defect": "two H in an oxygen vacancy", "series": "Pairs of H in oxygen vacancies in amorphous Ga–Zn oxide (Ga:Zn = 5:1), from site to site", "method": "Plane-wave PAW DFT in our DFT code, at the one k-point (¼, ¼, ¼) and at the film's own fixed lattice. r²SCAN found the structures, with the middle of a smooth cutoff at 330 eV in the searches and then at 540 eV. HSE06, DD-PBE0 and HISS are single points at those structures, at 510 eV. DD-PBE0 has 1/ε∞ = 0.309 of exact exchange, by the film's calculated ε∞, and HISS is a double range-separated hybrid. An even number of electrons was relaxed without spin, and then tested for a lower magnetic state in r²SCAN, but in the hybrids only at saddles with a narrow gap. \"HSE06, relaxed\" is no single point, but has each structure converged again in HSE06. At each charge DFT relaxed starting structures about the site, and for a full shell that stayed there a learned potential proposed more. The lowest form at the site was taken, which needn't be the lowest in the cell. Where hops were searched, it then settled, step by step, into any lower minimum that it reaches with its electrons kept, either over less than 0.2 eV or, if that minimum is no hop away, by a way no higher than its lowest hop. Values are for the settled form unless they say otherwise. At charge 0 only forms with both H on metals were searched, and others may lie lower. At +2, which was searched less widely, the pair is H₂, or one H on metal with a hydroxyl near it. A hop moves an O or H by over 1.5 Å to another site, or changes what an H is bonded to. It keeps any trapped electrons at every minimum and saddle on its way, and in r²SCAN has a barrier back of at least 0.15 eV. Its barrier is r²SCAN's highest saddle over the start, with no zero-point energy or correction for images. Where it has several, those within 0.1 eV of that one were tested too, and some lower ones, as where its prefactor is large. Its rate adds the waiting time over any of them that lengthens the wait by a quarter or more in some method. An untested one may still be the slowest. A rate is along that one way, and counts no time in any minimum but the start. A hop's end may fall further. A single hop may be undone, so these aren't the activation energies of diffusion. Climbing-image nudged elastic bands (NEBs) ran towards the likeliest neighbouring minima. A saddle was sought at each hump, and any that converged was relaxed down both sides, until saddles, or NEBs with no hump, joined the two ends, or a few rounds had run. The lowest hops found are given, with each sort of end in turn. Rates are from harmonic transition-state theory with quantum modes and no thermal expansion, times Skodje and Truhlar's tunnelling factor for a parabolic barrier. A prefactor is one saddle's rate divided by exp(−barrier/kT), so it includes the zero-point energy, which the barrier leaves out. Every method's rate has r²SCAN's prefactor, in which any other mode within 15 cm⁻¹ of zero counts as 15. The modes are the whole cell's, at the lower cutoff. Structures and charges are r²SCAN's. In, Ga and Zn count as bonded to O within 2.65, 2.35 and 2.5 Å, and to H within 2.45, 2.2 and 2.25. A bond to O is broken or made if it passes that by 0.15 Å on both sides. Coordinates are in Å from the O, the vacant site, the H or the middle of two H.", "film's_making": "The film is modelled by 8 cubic, periodic and stoichiometric cells of 174 atoms, with no surface and no hydrogen of their own. A learned potential cooled each from a melt, at 10 K/ps from 1,900 to 700 K, at no pressure. r²SCAN relaxed the cells to zero pressure, though a cube keeps a shear stress of about 1 GPa, and aged them: it put a vacancy (neutral, and +2) or a proton at each O, or a hydride beside each metal atom, relaxed, undid that and relaxed again, and kept any form that was over 0.04 eV lower with no O–O or metal–metal bond. A wider search can still find lower ones. A sputtered or ALD film isn't made so, and its structure may differ.", "known_errors": "At 34 sites r²SCAN's search was repeated with twice the effort and another seed. Of their 50 lowest barriers, 37 stayed within 0.05 eV. The rest moved by a median of 24%, and three several-fold, mostly as the defect began in another form. At the full cutoff and with opposite finite differences, 12 hops' r²SCAN prefactors moved by 0.08 of a decade (root mean square; 20%), but the harmonic approximation itself wasn't tested. Converged again in cells eight times as large, in r²SCAN at the lower cutoff, 61 barriers moved by 0.10 eV (root mean square; 12% of their mean), and most where the defect rearranges the film widely. Nine more had saddles whose filled level lay over r²SCAN's conduction edge or within 0.3 eV of it, and at least four of those ionised. Even with their electrons kept at the defect, the nine fell by 25% on average (17% in HSE06 at those structures), and two by over 75%. At the same structures, 31 r²SCAN barriers differed in VASP by 0.05 eV (root mean square; 6%). Against the RPA at the same structures, 36 barriers of defects with H were on average 12% lower in r²SCAN, and 7 to 8% in HSE06 and DD-PBE0, while HISS's scattered by 12%. For 24 of bare vacancies, the root mean square difference was 5% in HSE06 and DD-PBE0, 10% in r²SCAN and 14% in HISS.", "lab_check": "We found no measured barrier or rate that is known to be this defect's, so these values are unchecked. Models of films' anneals and transistors' drift that were built on like calculations have missed their tests against measurements.", "cell": {"atoms": "Ga60 Zn12 O102", "side_Å": 12.86, "film's_density_g/cm³": 5.2}, "site": "cell 7, site 93 (Ga3), an O that was chosen at random, apart from its cell's others", "charges": [{"charge": "0", "start": {"vacant_O_site_in_the_perfect_film": {"its_metals_(and_how_many_O_each_has)": "Ga at 1.85 Å (4 O), Ga at 1.85 Å (4 O), Ga at 1.89 Å (4 O)", "Bader_charge_e": -1.34, "electron's_potential_energy_over_the_mean_at_O_eV": -0.56}, "hydrogen_is": "two H on metals", "hydrogen": [{"nearest_O_Å": 2.31, "its_metals": "Ga at 1.59 Å (3 O), Ga at 1.78 Å (4 O)", "other_H_Å": 3.188, "Bader_charge_e": -0.48}, {"nearest_O_Å": 2.489, "its_metals": "Ga at 1.62 Å (4 O)", "other_H_Å": 3.188, "Bader_charge_e": -0.46}]}, "search": "61 relaxations at neighbouring places, 19 NEBs and 29 saddles", "ionising": "It can give electrons to the conduction band, as it becomes one H on metal and a hydroxyl. In r²SCAN the lowest such way found has its top 1.87 eV over the start. That is only an upper bound, and has no rate, since the band lies well over its true edge at this k-point.", "hops": [{"hop": "H moves among the metals", "saddles_on_the_way": 1, "H_moves_Å": [0.26, 3.29], "film's_change": {"furthest_move": "Ga by 0.65 Å", "move_over_0.5_Å": "1 Ga", "bonds_broken": "1 Ga–O", "bonds_made": "1 Ga–O"}, "saddle": {"its_unstable_mode_moves_most": "H", "hydrogen": [{"nearest_O_Å": 2.283, "its_metals": "Ga at 1.57 Å (3 O), Ga at 1.80 Å (4 O)", "other_H_Å": 3.978, "Bader_charge_e": -0.47}, {"nearest_O_Å": 2.163, "its_metals": "Ga at 1.70 Å (4 O), Ga at 1.75 Å (4 O)", "other_H_Å": 3.978, "Bader_charge_e": -0.45}], "atoms_within_3.5_Å_of_the_moving_H_xyz": "H 0.00 0.00 0.00; Ga 0.17 -0.23 1.67; Ga 1.22 1.08 -0.62; O 0.43 -0.06 -2.12; O 1.23 1.33 1.27; O -1.07 -1.65 1.36; O -2.43 -0.40 -0.73; Ga -1.39 -0.12 -2.33; O -0.78 0.78 2.95; O 3.10 0.89 -0.49; Ga -2.80 -1.75 0.43; O 1.27 -1.22 2.85; Ga -0.48 -3.33 0.83; O 1.67 2.77 -1.32", "imaginary_wavenumber_cm⁻¹": 255}, "end": {"hydrogen_is": "two H on metals", "hydrogen": [{"nearest_O_Å": 2.26, "its_metals": "Ga at 1.56 Å (3 O), Ga at 1.80 Å (4 O)", "other_H_Å": 4.592, "Bader_charge_e": -0.47}, {"nearest_O_Å": 2.45, "its_metals": "Ga at 1.60 Å (4 O)", "other_H_Å": 4.592, "Bader_charge_e": -0.46}]}, "end_over_the_start_eV": {"r²SCAN": -0.52, "HSE06": -0.56, "DD-PBE0": -0.6, "HISS": -0.71, "HSE06, relaxed": -0.55}, "barrier_eV": {"r²SCAN": 0.49, "HSE06": 0.48, "DD-PBE0": 0.48, "HISS": 0.47, "HSE06, relaxed": 0.49}, "barrier's_range_across_methods": {"eV": 0.02, "percent_of_their_mean": 3}, "zero-point_change_eV": 0.01, "rates": {"100 °C": {"prefactor_THz": 2.9, "log10_of_the_rate_per_second": {"r²SCAN": 5.9, "HSE06": 6.0, "DD-PBE0": 6.0, "HISS": 6.1, "HSE06, relaxed": 5.9}, "range_in_decades": 0.2, "H's_rate_over_D's": 1.1}, "250 °C": {"prefactor_THz": 3.4, "log10_of_the_rate_per_second": {"r²SCAN": 7.8, "HSE06": 7.9, "DD-PBE0": 7.9, "HISS": 8.0, "HSE06, relaxed": 7.8}, "range_in_decades": 0.2, "H's_rate_over_D's": 1.1}, "400 °C": {"prefactor_THz": 3.7, "log10_of_the_rate_per_second": {"r²SCAN": 8.9, "HSE06": 9.0, "DD-PBE0": 9.0, "HISS": 9.0, "HSE06, relaxed": 8.9}, "range_in_decades": 0.1, "H's_rate_over_D's": 1.2}}}, {"hop": "from two H on metals to H₂", "saddles_on_the_way": 1, "H_moves_Å": [3.12, 0.73], "film's_change": {"furthest_move": "Ga by 0.45 Å", "bonds_made": "1 Ga–O and 1 Zn–O"}, "saddle": {"its_unstable_mode_moves_most": "H", "hydrogen": [{"nearest_O_Å": 2.27, "its_metals": "Ga at 1.84 Å (3 O), Ga at 2.09 Å (4 O)", "other_H_Å": 1.174, "Bader_charge_e": -0.22}, {"nearest_O_Å": 2.527, "its_metals": "Ga at 1.78 Å (4 O)", "other_H_Å": 1.174, "Bader_charge_e": -0.34}], "atoms_within_3.5_Å_of_the_moving_H_xyz": "H 0.00 0.00 0.00; H -0.49 0.08 1.07; Ga 1.78 0.43 -0.23; Ga -0.26 0.08 -2.08; O -1.56 1.28 -1.04; Zn 0.78 -2.21 -0.21; O 1.98 -0.96 0.95; Ga -0.54 2.37 0.07; O 1.32 2.09 0.35; O 0.88 -1.47 -2.05; O -0.90 -2.68 0.58; Ga -1.34 0.70 2.50; O -0.82 2.44 1.89; O -2.78 -0.42 2.08", "imaginary_wavenumber_cm⁻¹": 1106}, "end": {"hydrogen_is": "H₂", "hydrogen": [{"nearest_O_Å": 2.346, "other_H_Å": 0.748, "Bader_charge_e": -0.07}, {"nearest_O_Å": 2.089, "other_H_Å": 0.748, "Bader_charge_e": 0.05}], "trapped_electrons": {"of_the_highest_filled_level": "Ga with 3 O has 22% (and gains 0.70 e), Ga with 4 O has 16% (and gains 0.46 e)", "closest_of_those_metals": "Ga–Ga at 2.51 Å, against 3.30 in the perfect film"}}, "end_over_the_start_eV": {"r²SCAN": -0.29, "HSE06": -0.3, "DD-PBE0": -0.26, "HISS": -0.22, "HSE06, relaxed": -0.29}, "barrier_eV": {"r²SCAN": 1.15, "HSE06": 1.24, "DD-PBE0": 1.34, "HISS": 1.5, "HSE06, relaxed": 1.24}, "barrier's_range_across_methods": {"eV": 0.36, "percent_of_their_mean": 28}, "zero-point_change_eV": -0.12, "rates": {"100 °C": {"prefactor_THz": 1900.0, "log10_of_the_rate_per_second": {"r²SCAN": -0.2, "HSE06": -1.4, "DD-PBE0": -2.8, "HISS": -5.1, "HSE06, relaxed": -1.5}, "range_in_decades": 4.8, "H's_rate_over_D's": 4.1}, "250 °C": {"prefactor_THz": 530.0, "log10_of_the_rate_per_second": {"r²SCAN": 3.7, "HSE06": 2.8, "DD-PBE0": 1.8, "HISS": 0.2, "HSE06, relaxed": 2.7}, "range_in_decades": 3.4, "H's_rate_over_D's": 2.5}, "400 °C": {"prefactor_THz": 310.0, "log10_of_the_rate_per_second": {"r²SCAN": 5.9, "HSE06": 5.2, "DD-PBE0": 4.5, "HISS": 3.2, "HSE06, relaxed": 5.2}, "range_in_decades": 2.7, "H's_rate_over_D's": 2.0}}}, {"hop": "from two H on metals to one H on metal and a hydroxyl", "saddles_on_the_way": 1, "H_moves_Å": [2.23, 0.19], "film's_change": {"furthest_move": "Ga by 0.53 Å", "move_over_0.5_Å": "1 Ga", "bonds_broken": "1 Ga–O and 1 Zn–O", "bonds_made": "1 Ga–O and 1 Zn–O"}, "saddle": {"its_unstable_mode_moves_most": "H", "hydrogen": [{"nearest_O_Å": 1.275, "next_O_Å": 2.48, "between_those_O_Å": 3.07, "nearest_O's_metals": "Ga at 1.91 Å (4 O), Ga at 2.00 Å (6 O), Ga at 2.02 Å (3 O)", "other_H_Å": 3.134, "Bader_charge_e": 0.02}, {"nearest_O_Å": 2.518, "its_metals": "Ga at 1.60 Å (4 O)", "other_H_Å": 3.134, "Bader_charge_e": -0.44}], "atoms_within_3.5_Å_of_the_moving_H_xyz": "H 0.00 0.00 0.00; O 0.31 0.50 1.13; Ga 1.04 -1.25 0.44; Ga -1.14 -1.21 -1.16; Ga -1.55 0.90 1.20; O -2.46 -0.25 0.07; O 1.31 1.77 -1.17; Ga 0.87 2.38 0.75; Ga 0.79 0.58 -2.46; O -0.97 0.12 -2.49; O -1.04 2.55 0.58; O 2.76 -0.82 -0.06; O -0.18 -2.92 -0.93; H -1.59 -1.42 2.30; O 0.93 -2.36 1.87; O 1.79 -1.00 -2.66", "imaginary_wavenumber_cm⁻¹": 1344}, "end": {"hydrogen_is": "one H on metal and a hydroxyl", "hydrogen": [{"nearest_O_Å": 0.976, "next_O_Å": 1.91, "between_those_O_Å": 2.86, "nearest_O's_metals": "Ga at 1.90 Å (4 O), Zn at 2.02 Å (4 O)", "other_H_Å": 4.668, "Bader_charge_e": 0.58}, {"nearest_O_Å": 2.529, "its_metals": "Ga at 1.59 Å (4 O)", "other_H_Å": 4.668, "Bader_charge_e": -0.44}], "trapped_electrons": {"of_the_highest_filled_level": "Ga with 3 O has 22% (and gains 0.68 e), Ga with 4 O has 16% (and gains 0.47 e)", "closest_of_those_metals": "Ga–Ga at 2.50 Å, against 3.30 in the perfect film"}}, "end_over_the_start_eV": {"r²SCAN": 0.2, "HSE06": 0.11, "DD-PBE0": 0.13, "HISS": 0.22, "HSE06, relaxed": 0.11}, "barrier_eV": {"r²SCAN": 1.96, "HSE06": 2.0, "DD-PBE0": 2.08, "HISS": 2.27, "HSE06, relaxed": 2.01}, "barrier's_range_across_methods": {"eV": 0.3, "percent_of_their_mean": 15}, "zero-point_change_eV": -0.08, "rates": {"100 °C": {"prefactor_THz": 1300.0, "log10_of_the_rate_per_second": {"r²SCAN": -11.4, "HSE06": -11.9, "DD-PBE0": -13.0, "HISS": -15.5, "HSE06, relaxed": -12.0}, "range_in_decades": 4.1, "H's_rate_over_D's": 4.5}, "250 °C": {"prefactor_THz": 360.0, "log10_of_the_rate_per_second": {"r²SCAN": -4.4, "HSE06": -4.8, "DD-PBE0": -5.5, "HISS": -7.3, "HSE06, relaxed": -4.8}, "range_in_decades": 2.9, "H's_rate_over_D's": 2.3}, "400 °C": {"prefactor_THz": 230.0, "log10_of_the_rate_per_second": {"r²SCAN": -0.3, "HSE06": -0.6, "DD-PBE0": -1.2, "HISS": -2.6, "HSE06, relaxed": -0.7}, "range_in_decades": 2.3, "H's_rate_over_D's": 1.9}}}]}], "note_on_the_runs": "A run of rough relaxations has up to four, with the time of all and the steps of the longest.", "run_times": ["rough r²SCAN relaxations of a search, in our DFT code, 16 runs (175 atoms): 365 to 1,974 s each on 4 vCPUs (AMD EPYC, Intel Xeon).", "rough r²SCAN bands, with their saddles and descents, in our DFT code, 19 runs (175 atoms): 290 to 6,881 s each on 4 vCPUs (AMD EPYC, Intel Xeon).", "r²SCAN saddle search and single point, in our DFT code, 4 runs (175 atoms): 191 to 718 s each on 8 vCPUs (AMD EPYC, Intel Xeon).", "single points in HSE06, DD-PBE0, HISS, with the search for lower states, in our DFT code, 6 runs (175 atoms): 38 to 51 s each on one H100.", "HSE06 saddle search and single point, in our DFT code, 3 runs (175 atoms): 27 to 29 s each on one H100.", "r²SCAN relaxation and single point, in our DFT code, 3 runs (175 atoms): 151 to 194 s each on 8 vCPUs (AMD EPYC).", "HSE06 relaxation and single point, in our DFT code, 3 runs (175 atoms): 22 to 37 s each on one H100.", "the whole cell's rough r²SCAN force constants, by finite differences, in our DFT code, 4 runs (175 atoms): 174 to 271 s each on one H100."]}